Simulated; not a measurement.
{"reaction": "RhF6 + Al(CH3)3 → Rh(CH3)F5 + Al(CH3)2F", "what": "Exchange of ligands in the gas: F on Rh changes places with CH3 on the Al of Al(CH3)3.", "about": "One reaction of two uncharged molecules in the gas. The first is a precursor for atomic layer or chemical vapour deposition, a fragment of one or the product of its earlier exchanges, and the other a co-reactant, etchant, by-product or radical that it may meet. Such reactions run where doses overlap, and are only analogues of those on a surface. The reaction was listed by rule, so the same pair may react faster in another way, and its molecules may never have been made. Each is taken as a monomer, though some, such as BH3 and many of Al's, dimerise. Formulas show which atoms are joined, and no multiple bonds.", "method": {"program": "PySCF 2.15.1, in Gaussian basis sets with density fitting. Elements beyond Kr have scalar-relativistic core potentials, and lighter ones no relativity.", "search": "The learned potential OrbMol-v2 searched each molecule's shapes, conformers and spins. It sought the path from random guesses with the bonds half made, and by drawing the free molecules together, and followed each saddle down on both sides. Isomers of one complex are taken to interconvert freely.", "structures": "The lowest few forms of each molecule and the lowest path's saddles were relaxed in ωB97X-D3(BJ), in def2-TZVP with def2-SVP on C and H. So were that path's intermediates, and the reactants' complex and the deepest one where the potential binds them by over 34 kJ/mol, in one whole spin. That functional also gave the harmonic vibrations (by finite differences), the dipoles, the Mayer bond orders and the Hirshfeld charges, whose free atoms are spherical, spin-restricted Hartree–Fock ones.", "energies": "Single points on those structures in def2-TZVPD, with no counterpoise correction. ωB97M-V is the main method, and each molecule has the spin that is lowest in it. Open shells are unrestricted, and so is a singlet saddle, pair's complex or molecule with a partly filled d shell, where ωB97X-D3(BJ) finds that lower. Those states were tested for stability only in that functional, from which the others start. The d⁰ molecules of Cr, Ru and Os were tested too, unless a doubt says otherwise, but are taken as open shells only where all four functionals prefer that by 8 kJ/mol or more, since exact exchange favours it. Other singlet molecules are restricted and untested. r²SCAN has no exact exchange, and usually puts barriers too low. Spin–orbit coupling is left out, but for the levels of free O, OH and halogen atoms, which are from separate first-order PBE0 runs in our DFT code.", "CCSD(T)": "On restricted Hartree–Fock orbitals with a frozen core, in def2-TZVPP, plus MP2's change on going to def2-QZVPP. It isn't extrapolated to a complete basis. Transition metals' outer s and p shells, and the d shells of Ga to Br and In to I, are correlated in these valence bases with no counterpoise correction, which overbinds their saddles and complexes (by up to 26 kJ/mol, or 39%, in a few tests in MP2).", "thermal_terms": "Ideal gases at 1 bar, of rigid rotors with unscaled harmonic vibrations, each in one conformer. The entropy of modes under about 100 cm⁻¹ is damped by Grimme's formula. All the methods share these terms.", "rates": "Transition-state theory from the free reactants over each saddle, with Eckart's tunnelling. That is in series with their meeting, as hard spheres 5 Å across, and with the products' parting, by detailed balance with such a meeting (or for a single product, with its falling apart at kT/h). They're forward rates, in the limit of high pressure, with any complex in a steady state. An error of 10 kJ/mol changes one eightfold at 300 °C. The shared entropies' error can be tenfold too, and isn't in the spread."}, "known_errors": ["Against measurements on small molecules, ωB97M-V missed three of our five marks. Its reaction enthalpies are off by 7 kJ/mol on average (8%) in 27 cases with no transition metal, which passed, and by 20 (24%) in 14 with one, which missed. Its 16 rates of abstraction are off threefold on average, which passed. Its 12 other rates are off twentyfold, and their changes between like cases by 106%, which missed. The worst are its only two of transition metals: Ti(NMe2)4 with NH3 is ten million times too slow, for no known reason, and Fe(CO)4 with H2, which changes spin, 20,000 times too fast. Its 20 activation energies are off by 7 kJ/mol (42%), which missed. In that order CCSD(T), which lacks that Ti case, is off by 6%, 16%, elevenfold, eightfold and 21%. Four more cases have no calculated rate. Nearly all the rates are of silanes and germanes, and none is of Mo, W, Ru, Rh or Ir, nor of an exchange between centres, a silylation, an addition to an oxo or a transfer of O.", "In 47 random cases with a rate, most of them small, a separate search from other random starts gave one over ten times higher in 1 (2%), by 300,000 times, and over ten times lower in 2.", "DFT refines only the potential's lowest saddle for a stage, unless that fails. "], "caution": "Some of these results are doubtful; see the notes after them.", "molecules": {"RhF6": {"spin": "quartet", "reacting_bonds": ["Rh–F 1.81 Å, order 0.90"], "charges_e": ["Rh +1.05"], "dipole_D": 0.0, "symmetry_number": 24}, "Al(CH3)3": {"spin": "singlet", "reacting_bonds": ["Al–C 1.96 Å, order 1.05"], "dipole_D": 0.01, "symmetry_number": 6}, "Rh(CH3)F5": {"spin": "quartet", "reacting_bonds": ["Rh–C 2.12 Å, order 0.80"], "charges_e": ["Rh +0.90"], "dipole_D": 4.8, "symmetry_number": 1}, "Al(CH3)2F": {"spin": "singlet", "reacting_bonds": ["Al–F 1.67 Å, order 1.06"], "charges_e": ["Al +0.65"], "dipole_D": 1.97, "symmetry_number": 2}}, "reaction_enthalpy_at_298_K_kJ_mol": {"ωB97M-V": -291.1, "PW6B95-D3(BJ)": -280.0, "PBE0-D3(BJ)": -261.0, "r²SCAN-D4": -228.8, "CCSD(T)": -291.3, "range": "62.5 kJ/mol, 23% of their mean size", "signs": "agree"}, "of_which_zero_point_kJ_mol": 1.4, "reaction_entropy_at_298_K_J_mol_K": 41.8, "ωB97M-V_reaction_free_energy_at_1_bar_kJ_mol": {"100 °C": -306.8, "200 °C": -311.1, "300 °C": -315.5, "400 °C": -319.9}, "paths": [{"whole_spin": "quartet", "tries": 192, "path": "The lowest found. A lower one may exist.", "stages": [{"no_saddle_in_DFT": "On the potential the free reactants can fall together into an intermediate that of the reacting bonds has only the old Rh–F and the new Al–F with no barrier. ωB97X-D3(BJ) single points at 17 places on that approach, from -149 to -361 kJ/mol over those molecules in their lowest spins, rise by 16 kJ/mol, so there may be a barrier of up to about that, but a search from their top found no saddle of this reaction."}, {"imaginary_mode_cm-1": "250i", "enthalpy_over_the_free_reactants_at_298_K_kJ_mol": {"ωB97M-V": -351.0, "PW6B95-D3(BJ)": -346.1, "PBE0-D3(BJ)": -313.3, "r²SCAN-D4": -288.3, "range": "62.7 kJ/mol, 19% of their mean size", "signs": "agree"}, "of_which_zero_point_kJ_mol": -0.9, "entropy_at_298_K_J_mol_K": -140.0, "parting": ["Rh–F 2.28 Å, order 0.28", "Al–C 4.23 Å, order 0.00"], "forming": ["Rh–C 2.94 Å, order 0.36", "Al–F 1.78 Å, order 0.61"], "other_bonds_between_the_two": ["F–Al 1.86 Å, order 0.48"], "charge_on_the_first_reactants_atoms_e": -0.3, "spin_on_them": 2.34, "structure_Å": "Rh 0.00 0.00 0.00; F -1.57 0.10 -0.95; F 0.15 -1.75 -0.39; F 0.86 0.51 -1.55; F -0.26 -0.90 2.07; F 1.75 -0.10 0.93; F -0.15 1.69 0.63; Al 1.43 -0.84 2.61; C 2.24 -2.61 2.64; H 1.90 -3.19 3.52; H 3.34 -2.55 2.70; H 1.98 -3.19 1.74; C -2.48 0.37 1.54; H -2.79 -0.67 1.39; H -2.06 0.66 2.50; H -2.80 1.13 0.83; C 1.66 0.58 3.92; H 1.25 0.29 4.90; H 2.73 0.82 4.08; H 1.16 1.51 3.61"}], "lowest_complexes_found": [{"what": "the products' complex", "enthalpy_over_the_free_reactants_at_298_K_kJ_mol": {"ωB97M-V": -694.1, "PW6B95-D3(BJ)": -664.0, "PBE0-D3(BJ)": -630.9, "r²SCAN-D4": -569.2, "range": "124.9 kJ/mol, 20% of their mean size", "signs": "agree"}, "entropy_at_298_K_J_mol_K": -115.7, "parting": ["Rh–F 3.99 Å, order 0.00", "Al–C 4.67 Å, order 0.00"], "forming": ["Rh–C 2.03 Å, order 0.95", "Al–F 1.67 Å, order 1.08"], "other_bonds_between_the_two": ["F–Al 1.76 Å, order 0.70", "F–Al 1.90 Å, order 0.44"], "charge_on_the_first_reactants_atoms_e": -0.54, "spin_on_them": 2.08}, {"what": "an intermediate that of the reacting bonds has only the old Rh–F and the new Al–F", "enthalpy_over_the_free_reactants_at_298_K_kJ_mol": {"ωB97M-V": -390.8, "PW6B95-D3(BJ)": -374.5, "PBE0-D3(BJ)": -348.8, "r²SCAN-D4": -312.5, "range": "78.3 kJ/mol, 22% of their mean size", "signs": "agree"}, "entropy_at_298_K_J_mol_K": -138.9, "parting": ["Rh–F 1.99 Å, order 0.45", "Al–C 2.68 Å, order 0.29"], "forming": ["Rh–C 4.83 Å, order 0.00", "Al–F 1.88 Å, order 0.48"], "other_bonds_between_the_two": ["F–Al 1.92 Å, order 0.43"], "charge_on_the_first_reactants_atoms_e": -0.21, "spin_on_them": 2.01}]}], "rates": {"°C": [100, 200, 300, 400], "log10_rate_constant_cm3_per_molecule_and_s": {"ωB97M-V": [-9.5, -9.5, -9.4, -9.4], "PW6B95-D3(BJ)": [-9.5, -9.5, -9.4, -9.4], "PBE0-D3(BJ)": [-9.5, -9.5, -9.4, -9.4], "r²SCAN-D4": [-9.5, -9.5, -9.4, -9.4], "range": [0.0, 0.0, 0.0, 0.0]}, "ωB97M-V_log10_chance_per_collision": [0.0, 0.0, 0.0, 0.0], "ωB97M-V_limited_at_300_°C_by": "the reactants' meeting, so this is only a ceiling, and the need to line up can make the real rate far lower", "ωB97M-V_tunnelling_factor_at_the_highest_saddle": [1.0, 1.0, 1.0, 1.0]}, "doubts": ["Some of these results are doubtful; see the notes after them."], "notes_on_the_results": {"caution": ["No doublet minimum was found for Rh(CH3)F5. In ωB97X-D3(BJ) every such start rearranged, the best to a form at least 264 kJ/mol lower, in which a new C–F bond has formed and a ligand has left the Rh. So the values below are for a high-lying quartet, and not for what the pair would really form."], "doubts": ["CCSD(T) is unsure for Rh(CH3)F5, whose T1 diagnostic is 0.060.", "In ωB97X-D3(BJ) Rh(CH3)F5 has a doublet form at least 264 kJ/mol lower, in which a new C–F bond has formed and a ligand has left the Rh, so it may not last.", "A stage of the quartet path has no saddle in DFT, and its rate takes that stage to be no bottleneck.", "Its highest saddle lies below the free reactants in electronic energy, where transition-state theory overstates the rate.", "At 100 °C and 1 bar a complex's free energy in ωB97M-V is 343 kJ/mol under both the free reactants' and the products'. So once collisions have cooled it the pair can be held there, and the products may come far more slowly than this rate, which counts only free reactants."]}, "run_times": ["search over shapes, conformers and spins, with the learned potential OrbMol-v2, 4 runs (7 to 13 atoms): 19 to 32 s each on 4 vCPUs (AMD EPYC, Intel Xeon).", "ωB97X-D3(BJ) relaxations and vibrations, and single points in four functionals, in PySCF (7 atoms): 8,030 s on 16 vCPUs (AMD EPYC).", "ωB97X-D3(BJ) relaxations and vibrations, and single points in four functionals, in PySCF, 2 runs (10 to 13 atoms): 127 to 320 s each on 4 vCPUs (AMD EPYC).", "ωB97X-D3(BJ) relaxations and vibrations, and single points in four functionals, in PySCF (10 atoms): 1,330 s on 8 vCPUs (AMD EPYC).", "search for a reaction's path, with the learned potential OrbMol-v2, 2 runs (20 atoms): 647 to 1,131 s each on 16 vCPUs (AMD EPYC).", "ωB97X-D3(BJ) single points along a path, and a saddle search from its top, in PySCF (20 atoms): 10,899 s on 16 vCPUs (AMD EPYC).", "ωB97X-D3(BJ) saddle search and vibrations, and single points in four functionals, in PySCF (20 atoms): 5,982 s on 16 vCPUs (AMD EPYC).", "ωB97X-D3(BJ) relaxation of a complex, its vibrations, and single points in four functionals, in PySCF, 3 runs (20 atoms): 4,115 to 7,340 s each on 16 vCPUs (AMD EPYC).", "CCSD(T) in a triple-zeta basis, and MP2 in that and a quadruple-zeta one, in PySCF (7 atoms): 4,445 s on 16 vCPUs (AMD EPYC).", "CCSD(T) in a triple-zeta basis, and MP2 in that and a quadruple-zeta one, in PySCF, 2 runs (10 to 13 atoms): 176 to 398 s each on 8 vCPUs (AMD EPYC).", "CCSD(T) in a triple-zeta basis, and MP2 in that and a quadruple-zeta one, in PySCF (10 atoms): 11,598 s on 32 vCPUs (AMD EPYC)."]}